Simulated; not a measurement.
{"title": "Ordered monolayers of R–OH (R = octadecyl) on bare Al(111)", "method": "Plane-wave PAW DFT in VASP 6.6.1, at 0 K with no vibrations. rev-vdW-DF2 relaxed the structures, and r²SCAN+rVV10, optB88-vdW and BEEF-vdW are single points on those. The three vdW-DFs use VASP's recommended PAW datasets at 500 eV, and r²SCAN+rVV10 harder ones at 600 eV. The single points have real-space projectors, a dipole correction and on a metal a finer mesh of k-points than the relaxations. Smearing is Gaussian, of 0.15 eV on a metal and otherwise 0.03, and energies are extrapolated to none. At each density, rigid molecules with extended chains were packed from random starts, the learned potential PET-MAD-S with D3 relaxed and varied the best of those, and DFT relaxed the lowest few. The free molecule is the lowest of up to four conformers, with its chain extended.", "known_errors": "This kind of calculation missed our marks against measured monolayers, each of which was compared at its measured density, or else at the one with the lowest energy per molecule. For 33 layers the change of work function was off by 0.5 to 0.6 eV (69 to 87%, by the functional), mostly too negative, which is about as poor as guessing one value. Only 8 of those were measured from a clean face, and there rev-vdW-DF2 was off by 0.4 eV (56%). The tilts of 22 were off by 23° (109%), mostly too large. The thicknesses of 13 were off by 18%, and the densities of 18 by 19%, both mostly too small. The energies are unchecked. A second, harder search of 55 random layers found a packing over 0.1 eV lower for 3 of them, by up to 0.3 eV (16%). It moved their changes of work function, which depend strongly on the packing, by about 0.14 eV (12%) on average, and by up to 1.6 eV. Finer k-points moved 16 layers' energies by at most 0.02 eV (0.3% on average). The layer is a perfect crystal with at most three molecules in its cell, on a flat face. So small a cell can space the heads unevenly, which overstates a layer's crowding. A real layer has disordered chains, domains and pinholes, and may rebuild the face, as thiolates do on Cu, Ag and Au by binding adatoms. The search started from the stated form of the head, with acidic protons free to move, so another form may be lower. No barrier to forming the layer, or to its falling apart, was calculated. The energies leave out the entropy that a gas loses on binding, and any solvent, so they don't by themselves say which density forms. ", "face": {"name": "bare Al(111)", "made": "The slab was cut from the bulk crystal, with 4 atomic layers. The lowest 2 are held at the bulk's places. It keeps the lattice constants of r²SCAN+rVV10, and was relaxed again in each layer's own cell.", "known_error": "This slab is thin: in single points with six more planes, three layers bound 0.05 to 0.14 eV (3 to 4%) more weakly, and their changes of work function were up to 0.1 eV (8%) more negative."}, "molecule": {"formula": "C₁₈H₃₈O", "smiles": "OCCCCCCCCCCCCCCCCCC", "R": "octadecyl"}, "equation": "R–OH → RO* + ½ H₂", "notation": "* marks what is on the face, and a negative energy is downhill from the clean face and the gas. A tilt is from the face's normal, and the thickness runs from the clean face's highest atom to each molecule's highest, both other than H, and is averaged over the cell's molecules. The change of work function is that of the vacuum level over the face, against that under the slab.", "layers": [{"molecules_per_nm²": 4.84, "area_per_molecule_Å²": 20.7, "molecules_in_the_cell": 1, "k_points": "10×10", "energy_of_the_equation_per_molecule_eV": {"rev-vdW-DF2": -2.54, "r²SCAN+rVV10": -2.39, "optB88-vdW": -3.31, "BEEF-vdW": -1.9}, "energy_per_area_in_rev-vdW-DF2_eV_per_nm²": -12.3, "change_of_work_function_eV": {"rev-vdW-DF2": -1.68, "r²SCAN+rVV10": -1.77, "optB88-vdW": -1.65, "BEEF-vdW": -1.64}, "work_function_of_the_clean_slab_eV": {"rev-vdW-DF2": 4.32, "r²SCAN+rVV10": 4.21, "optB88-vdW": 4.26, "BEEF-vdW": 4.32}, "tilt_of_each_tail_degrees": [35], "thickness_Å": 20.6, "gauche_bonds_within_the_cell's_tails": 0, "each_molecule's_bonds_to_the_face_Å": ["O–Al 1.95, O–Al 1.95"], "packings_relaxed_with_the_potential": 52, "DFT's_other_packings_above_it_eV_per_molecule": [0.03, 0.1]}, {"molecules_per_nm²": 4.15, "area_per_molecule_Å²": 24.1, "molecules_in_the_cell": 2, "k_points": "4×9", "energy_of_the_equation_per_molecule_eV": {"rev-vdW-DF2": -2.63, "r²SCAN+rVV10": -2.57, "optB88-vdW": -3.33, "BEEF-vdW": -2.27}, "energy_per_area_in_rev-vdW-DF2_eV_per_nm²": -10.9, "change_of_work_function_eV": {"rev-vdW-DF2": -0.82, "r²SCAN+rVV10": -0.84, "optB88-vdW": -0.78, "BEEF-vdW": -0.74}, "work_function_of_the_clean_slab_eV": {"rev-vdW-DF2": 4.25, "r²SCAN+rVV10": 4.15, "optB88-vdW": 4.21, "BEEF-vdW": 4.27}, "tilt_of_each_tail_degrees": [43, 42], "thickness_Å": 18.8, "gauche_bonds_within_the_cell's_tails": 0, "each_molecule's_bonds_to_the_face_Å": ["O–Al 1.92, O–Al 1.92", "O–Al 1.76"], "packings_relaxed_with_the_potential": 80, "DFT's_other_packings_above_it_eV_per_molecule": [0.0, 0.07]}, {"molecules_per_nm²": 3.63, "area_per_molecule_Å²": 27.6, "molecules_in_the_cell": 1, "k_points": "8×8", "energy_of_the_equation_per_molecule_eV": {"rev-vdW-DF2": -2.62, "r²SCAN+rVV10": -2.57, "optB88-vdW": -3.28, "BEEF-vdW": -2.28}, "energy_per_area_in_rev-vdW-DF2_eV_per_nm²": -9.5, "change_of_work_function_eV": {"rev-vdW-DF2": -1.45, "r²SCAN+rVV10": -1.54, "optB88-vdW": -1.43, "BEEF-vdW": -1.41}, "work_function_of_the_clean_slab_eV": {"rev-vdW-DF2": 4.27, "r²SCAN+rVV10": 4.17, "optB88-vdW": 4.23, "BEEF-vdW": 4.29}, "tilt_of_each_tail_degrees": [49], "thickness_Å": 17.1, "gauche_bonds_within_the_cell's_tails": 0, "each_molecule's_bonds_to_the_face_Å": ["O–Al 1.93, O–Al 1.94"], "packings_relaxed_with_the_potential": 67, "DFT's_other_packings_above_it_eV_per_molecule": [0.03, 0.11]}], "between_the_densities": {"molecules_per_nm²_with_the_lowest_energy_per_molecule": {"rev-vdW-DF2": 4.15, "r²SCAN+rVV10": 3.63, "optB88-vdW": 4.15, "BEEF-vdW": 3.63}, "one_density_is_within_0.05_eV_of_the_lowest_in_every_method": true, "energy_of_each_added_molecule_eV": {"from 3.63 to 4.15 per nm²": {"rev-vdW-DF2": -2.7, "r²SCAN+rVV10": -2.6, "optB88-vdW": -3.7, "BEEF-vdW": -2.1}, "from 4.15 to 4.84 per nm²": {"rev-vdW-DF2": -2.0, "r²SCAN+rVV10": -1.3, "optB88-vdW": -3.2, "BEEF-vdW": 0.3}}, "note": "An added molecule's energy is a small difference between two layers, which magnifies their errors several times."}, "structure_of_one_layer": {"molecules_per_nm²": 4.84, "cell_Å": [[-4.23, -2.442, 0.0], [0.0, -4.885, 0.0], [0.0, 0.0, 48.0]], "atoms_Å": ["Al -2.82 -3.26 1.00 held", "Al -1.41 -4.07 3.30 held", "Al 0.01 0.06 5.62", "Al -3.35 -3.57 7.84", "Al -1.41 -0.81 1.00 held", "Al 0.00 -1.63 3.30 held", "Al -2.76 -4.93 5.61", "Al -2.00 -1.11 8.54", "Al 0.00 -3.26 1.00 held", "Al -2.82 -1.63 3.30 held", "Al -1.34 -2.42 6.16", "Al -0.54 -3.63 8.56", "O -5.52 -4.82 9.85", "C -4.91 -4.42 11.10", "C -5.87 -3.54 11.89", "C -5.31 -3.11 13.25", "C -6.25 -2.18 13.99", "C -5.74 -1.73 15.36", "C -6.70 -0.79 16.08", "C -6.21 -0.34 17.46", "C -7.18 0.60 18.17", "C -6.69 1.05 19.55", "C -7.66 1.98 20.26", "C -7.17 2.43 21.64", "C -8.14 3.37 22.35", "C -7.65 3.81 23.73", "C -8.61 4.75 24.46", "C -8.11 5.18 25.83", "C -9.07 6.11 26.58", "C -8.56 6.52 27.96", "C -9.53 7.43 28.71", "H -3.97 -3.88 10.88", "H -4.65 -5.34 11.66", "H -6.10 -2.65 11.29", "H -6.82 -4.09 12.03", "H -4.33 -2.61 13.10", "H -5.10 -4.01 13.87", "H -6.45 -1.28 13.37", "H -7.24 -2.67 14.11", "H -4.76 -1.24 15.24", "H -5.56 -2.62 15.99", "H -6.89 0.10 15.45", "H -7.69 -1.29 16.19", "H -6.02 -1.23 18.09", "H -5.22 0.16 17.35", "H -8.16 0.10 18.27", "H -7.36 1.49 17.54", "H -5.71 1.55 19.45", "H -6.51 0.16 20.18", "H -7.84 2.87 19.63", "H -8.64 1.48 20.36", "H -6.19 2.93 21.54", "H -6.99 1.54 22.27", "H -8.33 4.26 21.72", "H -9.13 2.87 22.46", "H -7.46 2.92 24.36", "H -6.67 4.31 23.63", "H -9.60 4.25 24.56", "H -8.80 5.64 23.83", "H -7.92 4.28 26.45", "H -7.13 5.68 25.72", "H -9.26 7.01 25.96", "H -10.05 5.61 26.68", "H -8.35 5.62 28.55", "H -7.59 7.04 27.84", "H -9.75 8.34 28.14", "H -9.13 7.72 29.69", "H -10.49 6.91 28.89"]}, "run_times": ["rev-vdW-DF2 relaxation of a molecule in VASP, with the learned potential PET-MAD-S choosing the steps, 2 runs (57 atoms): 377 to 434 s each on 32 vCPUs (AMD EPYC).", "single points of a molecule in VASP, in rev-vdW-DF2, optB88-vdW, BEEF-vdW (57 atoms): 462 s on 32 vCPUs (AMD EPYC).", "single points of a molecule in VASP, in r²SCAN+rVV10 (57 atoms): 810 s on 32 vCPUs (AMD EPYC).", "rev-vdW-DF2 relaxation of a molecule in VASP, with the learned potential PET-MAD-S choosing the steps (2 atoms): 160 s on 8 vCPUs (AMD EPYC).", "single points of a molecule in VASP, in rev-vdW-DF2, optB88-vdW, BEEF-vdW (2 atoms): 206 s on 8 vCPUs (AMD EPYC).", "single points of a molecule in VASP, in r²SCAN+rVV10 (2 atoms): 183 s on 8 vCPUs (AMD EPYC).", "search over packings with the learned potential PET-MAD-S and D3, 2 runs (68 to 72 atoms): 229 to 306 s each on 16 vCPUs (AMD EPYC).", "rev-vdW-DF2 relaxation in VASP, with the learned potential PET-MAD-S choosing the steps, 10 runs (68 to 140 atoms): 653 to 7,174 s each on 32 vCPUs (AMD EPYC, Intel Xeon).", "rev-vdW-DF2 relaxation in VASP, with the learned potential PET-MAD-S choosing the steps, 7 runs (12 to 28 atoms): 456 to 1,333 s each on 16 vCPUs (AMD EPYC, Intel Xeon).", "single points in VASP, in rev-vdW-DF2, optB88-vdW, BEEF-vdW, 4 runs (68 to 140 atoms): 1,022 to 1,826 s each on 32 vCPUs (AMD EPYC, Intel Xeon).", "single points in VASP, in r²SCAN+rVV10, 6 runs (12 to 140 atoms): 416 to 8,803 s each on 32 vCPUs (AMD EPYC, Intel Xeon).", "single points in VASP, in rev-vdW-DF2, with spin, 3 runs (68 to 140 atoms): 594 to 1,027 s each on 32 vCPUs (AMD EPYC, Intel Xeon).", "single points in VASP, in rev-vdW-DF2, optB88-vdW, BEEF-vdW, 4 runs (12 to 28 atoms): 635 to 1,233 s each on 16 vCPUs (AMD EPYC, Intel Xeon).", "search over packings with the learned potential PET-MAD-S and D3 (140 atoms): 788 s on 32 vCPUs (AMD EPYC)."]}